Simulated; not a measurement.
{"material": "P-6m2 WN(10-12) on P-3m1 CaMg₂Sb₂(0001)", "family": "metals on semiconductors and insulators", "design": {"substrate": "CaMg2Sb2", "film": "WN", "fit": 1}, "method": "One abrupt interface between two stoichiometric slabs in vacuum, at 0 K, with the film strained to the substrate. Indices are on the axes of each space group's standard setting. Each crystal was relaxed beforehand in r²SCAN+rVV10 in VASP. The learned potential PET-MAD ranked its faces and endings, and with D3 chose the arrangement, and but for magnetic metals and some other magnets set the film's thinning and inner displacements and each slab's far face, which DFT holds as they are. r²SCAN+rVV10 in our DFT code (PAW, 480 eV, dipole correction) relaxed up to 6 Å on each side of the interface, and the same atoms of each slab alone, for up to three pairs of endings. The values are those of the pair with the highest work of separation less the cost of its two cuts, which is the potential's less what the bare slabs gain in DFT. Band edges are those of the unstrained bulk crystals in HSE06, plus any spin–orbit shift from r²SCAN in VASP, lined up by the atoms' potentials in each slab's middle, and followed to the interface along any field there.", "check_against_measurements": {"summary": "The barriers were compared with published measurements on 249 pairs, whatever face was measured and with a pair's two barriers related by its measured gap, and were 0.45 eV off for electrons and 0.53 for holes (root mean square), with the largest misses on wide gaps. Their differences between two substrates under one metal beat predicting none, though for electrons only narrowly without the gaps of over 5 eV, but those between two metals on one substrate didn't: they were 0.44 eV off against 0.38, though 70% of those measured at 0.2 eV or more had the right sign. The works were compared with those of 62 pairs, mostly from liquid drops on ceramics or glass and then raised by 28% (the median by which the solid metals' calculated surface energies exceed their liquids' measured surface tensions), and were 0.76 J/m² too high on average, most of all on nitrides, SiC and diamond, and their differences were worse than predicting none (1.04 against 0.54 J/m²). The dipole is unchecked. Where two metals' barriers were calculated to differ by 0.65 eV or more, the measured difference was typically a third of that, so a ranking of metals is the calculation's, and may not hold in real contacts. The 25 electron barriers that were calculated at 0.6 eV or less, with 1.5 eV or more for holes, were 0.5 eV too low on average. About a fifth of the library was added after this comparison: most of its magnets, ordered alloys and semimetals, every crystal of over 24 atoms, and those with Pr, Nd or a noble gas. Eleven electron barriers with those metals, seven of them Cr's, were then 0.77 eV off, or 0.43 without Cr on BN, which was 2.2 eV too low. Three more were stopped unfinished.", "properties": {"electron barrier": {"bar": "missed, with an error in a change of substrate of 0.63 eV, against a bar of 0.40 and 1.31 for predicting no change", "least_change_taken_as_resolved": "0.65 eV"}, "hole barrier": {"bar": "missed, with an error in a change of substrate of 0.80 eV, against a bar of 0.40 and 1.71 for predicting no change", "least_change_taken_as_resolved": "0.8 eV"}}, "failed": {"a barrier's change between two metals on one substrate": "an error of 0.44 eV, against a bar of 0.40 and 0.38 for predicting no change", "work of separation": "an error in a change of 1.04 J/m², against a bar of 0.45 and 0.54 for predicting no change"}}, "known_limit": "Against measurements of liquid metals on crystals with a gap, this method's works of separation did worse than predicting no change. They are those of ideal, clean faces, and can be many times the measured ones, above all on diamond, SiC and nitrides.", "warnings": ["Nothing tests how far the two crystals would react in time, or whether this interface could be grown. Other faces, endings or oxygen contents can give very different values."], "caution": "Some of these results are doubtful; see the notes after them.", "substrate": {"formula": "CaMg2Sb2", "space_group": "P-3m1", "lattice_lengths_A": [4.652, 4.652, 7.538], "face": "(0001)", "cells_in_the_ending": 1, "outer_planes_before_relaxing": "Mg, Sb at 0.9 Å, Ca at 2.8 Å", "on_the_relaxed_bare_face": "each element's outermost atom lies at a depth of 0.0 Å for Mg, 0.6 Å for Sb and 2.6 Å for Ca", "hse06_gap_eV": 1.17, "r2scan_rvv10_gap_without_spin_orbit_coupling_eV": 1.15, "spin_orbit_coupling_included": true, "bare_ionisation_energy_eV": 3.88, "bare_electron_affinity_eV": 2.7}, "film": {"formula": "WN", "space_group": "P-6m2", "lattice_lengths_A": [2.845, 2.845, 2.888], "face": "(10-12)", "cells_in_the_ending": 1, "outer_planes_before_relaxing": "W, N at 0.8 Å, W at 1.2 Å, N at 2.1 Å", "on_the_relaxed_bare_face": "each element's outermost atom lies at a depth of 0.0 Å for W and 0.7 Å for N", "note": "The lattice lengths are the unstrained crystal's, and the bare levels the strained film's.", "bare_work_function_eV": 4.45}, "fit": "6 cells of WN(10-12) on 5 of CaMg₂Sb₂(0001), with [5-4-1-3] along [1-100], in 93.7 Å² and 195 atoms; the film is strained by −0.1% and −3.8% in the plane and +2.2% along its normal", "values": {"electron_barrier_eV": 0.17, "hole_barrier_eV": 1.0, "work_of_separation_J_per_m2": 2.06, "shortest_distance_across_A": 2.06, "interface_dipole_eV": 1.58}, "standard_errors": {}, "definitions": {"electron_barrier_eV": "The substrate's conduction edge less the Fermi level.", "hole_barrier_eV": "The Fermi level less the substrate's valence edge.", "work_of_separation_J_per_m2": "The energy to part the interface into two relaxed slabs, with the film still strained.", "shortest_distance_across_A": "The shortest distance between an atom of the substrate and one of the film.", "interface_dipole_eV": "How far joining raises the film's levels against the substrate's, from where a common vacuum level puts them."}, "search": ["the learned potential PET-MAD, with D3's dispersion, relaxed 32 placings, and has a work of separation of 2.18 J/m² for this one", "CaMg₂Sb₂ ends, before relaxing and in one cell of its face, in Mg, Sb at 0.9 Å, Ca at 2.8 Å", "WN ends, before relaxing and in one cell of its face, in W, N at 0.8 Å, W at 1.2 Å, N at 2.1 Å"], "other_endings": [], "bonding": "shortest distance across 2.06 Å (N–Mg, the film's atom first); contacts within 1.17 times their covalent radii and 0.7 Å of both atoms' shortest: N–Mg 2.1 per nm² at 2.06–2.08 Å, W–Mg 9.6 per nm² at 2.74–3.36 Å, W–Sb 9.6 per nm² at 2.78–3.30 Å", "structure": {"cell_A": [[0.0, 8.057, 0.0], [-11.63, -4.029, 0.0], [0.0, 0.0, 48.0]], "symbols": "Mg Sb Ca Sb Mg Mg Sb Ca Sb Mg Mg Sb Ca Sb Mg Mg Sb Ca Sb Mg Mg Sb Ca Sb Mg Mg Sb Ca Sb Mg Mg Sb Ca Sb Mg Mg Sb Ca Sb Mg Mg Sb Ca Sb Mg Mg Sb Ca Sb Mg Mg Sb Ca Sb Mg Mg Sb Ca Sb Mg Mg Sb Ca Sb Mg Mg Sb Ca Sb Mg Mg Sb Ca Sb Mg N W N W N W N W N W N W N W N W N W N W N W N W N W N W N W N W N W N W N W N W N W N W N W N W N W N W N W N W N W N W N W N W N W N W N W N W N W N W N W N W N W N W N W N W N W N W N W N W N W N W N W N W N W N W N W N W N W N W N W N W", "substrate_atoms": 75, "positions_from_the_learned_potential_A": [[-6.98, 1.35, 7.06], [-9.3, 2.69, 7.65], [-9.3, 0.0, 9.61], [-6.98, 1.34, 11.44], [-9.3, 2.69, 12.36], [-6.98, 1.34, 14.34], [-9.3, 2.69, 15.27], [-9.3, 0.0, 17.12], [-6.98, 1.34, 18.97], [-9.3, 2.69, 19.9], [-6.98, 1.34, 21.88], [-9.33, 2.68, 22.91], [-9.22, -0.21, 24.53], [-6.97, 1.54, 26.15], [-9.49, 2.42, 26.49], [-2.33, 1.35, 7.06], [-4.65, 2.69, 7.65], [-4.65, 0.0, 9.61], [-2.33, 1.34, 11.44], [-4.65, 2.69, 12.36], [-2.33, 1.34, 14.34], [-4.65, 2.69, 15.27], [-4.65, 0.0, 17.12], [-2.33, 1.34, 18.97], [-4.65, 2.69, 19.9], [-2.33, 1.34, 21.88], [-4.65, 2.67, 22.83], [-4.54, 0.05, 24.83], [-1.81, 1.56, 26.59], [-4.78, 2.57, 27.69], [-4.65, 5.38, 7.06], [-6.98, -1.34, 7.65], [-6.97, 4.03, 9.61], [-4.65, 5.37, 11.44], [-6.98, -1.34, 12.36], [-4.65, 5.37, 14.34], [-6.98, -1.34, 15.27], [-6.98, 4.03, 17.12], [-4.65, 5.37, 18.97], [-6.98, -1.34, 19.9], [-4.65, 5.37, 21.88], [-6.94, -1.33, 22.8], [-6.93, 4.16, 24.61], [-4.83, 5.4, 26.58], [-7.17, -0.74, 27.51], [-9.31, -2.68, 7.06], [-0.0, 2.69, 7.65], [-11.63, -4.03, 9.61], [-9.3, -2.69, 11.44], [0.0, 2.69, 12.36], [-9.3, -2.69, 14.34], [0.0, 2.69, 15.27], [0.0, 0.0, 17.12], [-9.3, -2.69, 18.97], [0.0, 2.69, 19.9], [-9.3, -2.69, 21.88], [-0.0, 2.69, 22.8], [-0.06, 0.04, 24.44], [-8.99, -2.9, 27.21], [-0.24, 7.55, 27.85], [-0.0, 5.38, 7.06], [-2.33, 6.72, 7.65], [-2.32, 4.03, 9.61], [-11.63, 1.34, 11.44], [-2.33, 6.71, 12.36], [-11.63, 1.34, 14.34], [-2.33, 6.71, 15.27], [-2.33, 4.03, 17.12], [-11.63, 1.34, 18.97], [-2.33, 6.71, 19.9], [-11.63, 1.34, 21.88], [-2.35, 6.71, 22.86], [-2.4, 4.01, 24.56], [-11.59, 0.57, 26.53], [-2.42, 5.2, 27.86], [-11.06, 1.67, 40.94], [-10.91, 3.49, 40.2], [-0.67, 0.96, 39.76], [-0.68, 2.94, 39.12], [-0.2, 6.51, 38.56], [-0.22, 0.47, 37.76], [-1.65, 1.96, 37.43], [-9.41, 3.97, 36.54], [-1.17, 7.52, 36.12], [-1.18, 1.48, 35.27], [-10.38, 3.0, 34.85], [-10.37, -3.05, 34.0], [-2.12, 0.49, 33.58], [-9.87, 2.5, 32.78], [-11.34, 4.04, 32.37], [-11.33, -2.03, 31.42], [-10.8, 1.49, 31.16], [-10.79, 3.48, 30.33], [-0.61, 0.9, 29.8], [-0.74, 3.0, 28.88], [-5.25, -0.34, 40.94], [-5.1, 1.48, 40.2], [-6.49, 2.98, 39.76], [-6.49, 4.96, 39.12], [-6.02, 0.46, 38.56], [-6.03, 2.48, 37.76], [-7.47, 3.98, 37.43], [-3.59, 1.95, 36.54], [-6.98, 1.47, 36.12], [-6.99, 3.49, 35.27], [-4.56, 0.98, 34.85], [-4.57, 2.99, 34.01], [-7.94, 2.51, 33.58], [-4.07, 0.48, 32.78], [-5.53, 2.01, 32.38], [-5.53, 3.99, 31.46], [-5.01, -0.53, 31.15], [-4.99, 1.46, 30.29], [-6.39, 2.91, 29.8], [-6.47, 4.99, 28.96], [-1.37, 3.69, 40.94], [-1.22, 5.5, 40.2], [-2.61, 7.01, 39.76], [-2.62, 0.93, 39.12], [-2.14, 4.49, 38.56], [-2.16, 6.51, 37.76], [-3.59, -0.05, 37.43], [-11.34, 1.95, 36.54], [-3.11, 5.5, 36.12], [-3.12, -0.54, 35.27], [-0.69, 5.01, 34.85], [-0.69, 7.01, 34.02], [-4.07, 6.52, 33.58], [-0.2, 4.51, 32.77], [-1.65, 6.04, 32.38], [-1.63, -0.03, 31.47], [-1.13, 3.5, 31.08], [-1.1, 5.5, 30.28], [-2.55, 6.94, 29.87], [-2.73, 0.88, 29.04], [-7.19, -2.36, 40.94], [-7.04, -0.54, 40.2], [-8.43, 0.96, 39.76], [-8.43, 2.94, 39.12], [-7.96, -1.55, 38.56], [-7.97, 0.47, 37.76], [-9.41, 1.96, 37.43], [-5.53, -0.06, 36.54], [-8.92, -0.54, 36.12], [-8.93, 1.48, 35.27], [-6.5, -1.03, 34.85], [-6.5, 0.97, 34.02], [-9.87, 0.48, 33.59], [-6.02, -1.55, 32.75], [-7.47, -0.01, 32.36], [-7.45, 1.98, 31.47], [-6.99, 5.5, 31.02], [-6.94, -0.54, 30.29], [-8.38, 0.94, 29.86], [-8.37, 3.0, 28.98], [-3.31, 1.67, 40.94], [-3.16, 3.49, 40.2], [-4.55, 4.99, 39.76], [-4.55, -1.09, 39.12], [-4.08, 2.48, 38.56], [-4.1, 4.5, 37.76], [-5.53, 5.99, 37.43], [-1.65, 3.97, 36.54], [-5.04, 3.49, 36.12], [-5.05, 5.5, 35.27], [-2.63, 3.0, 34.85], [-2.63, 5.0, 34.02], [-6.01, 4.52, 33.56], [-2.12, 2.51, 32.74], [-3.59, 4.02, 32.36], [-3.58, 6.01, 31.48], [-3.06, 1.48, 31.13], [-3.03, 3.46, 30.2], [-4.48, 4.94, 29.88], [-4.61, -1.06, 29.07], [-9.13, 3.69, 40.94], [-8.98, -2.55, 40.2], [-10.36, -1.05, 39.76], [-10.37, 0.93, 39.12], [-9.9, 4.49, 38.56], [-9.91, -1.55, 37.76], [-11.34, -0.05, 37.43], [-7.47, -2.08, 36.54], [-10.86, -2.56, 36.12], [-10.87, -0.54, 35.27], [-8.44, 5.01, 34.85], [-8.45, -1.06, 34.0], [-0.18, 2.5, 33.58], [-7.96, 4.53, 32.7], [-9.4, -2.02, 32.33], [-9.4, -0.04, 31.45], [-8.84, 3.52, 31.04], [-8.9, -2.54, 30.01], [-10.35, -1.04, 29.8], [-10.41, 1.08, 29.02]], "relaxed_positions_A": [[-6.98, 1.35, 7.06], [-9.3, 2.69, 7.65], [-9.3, 0.0, 9.61], [-6.98, 1.34, 11.44], [-9.3, 2.69, 12.36], [-6.98, 1.34, 14.34], [-9.3, 2.69, 15.27], [-9.3, 0.0, 17.12], [-6.98, 1.34, 18.97], [-9.3, 2.69, 19.9], [-6.98, 1.34, 21.88], [-9.31, 2.69, 22.83], [-9.19, -0.09, 24.61], [-7.01, 1.58, 26.39], [-9.55, 2.56, 26.57], [-2.33, 1.35, 7.06], [-4.65, 2.69, 7.65], [-4.65, 0.0, 9.61], [-2.33, 1.34, 11.44], [-4.65, 2.69, 12.36], [-2.33, 1.34, 14.34], [-4.65, 2.69, 15.27], [-4.65, 0.0, 17.12], [-2.33, 1.34, 18.97], [-4.65, 2.69, 19.9], [-2.33, 1.34, 21.88], [-4.66, 2.66, 22.81], [-4.5, 0.06, 24.96], [-1.88, 1.57, 26.63], [-4.6, 2.49, 27.7], [-4.65, 5.38, 7.06], [-6.98, -1.34, 7.65], [-6.97, 4.03, 9.61], [-4.65, 5.37, 11.44], [-6.98, -1.34, 12.36], [-4.65, 5.37, 14.34], [-6.98, -1.34, 15.27], [-6.98, 4.03, 17.12], [-4.65, 5.37, 18.97], [-6.98, -1.34, 19.9], [-4.65, 5.37, 21.88], [-6.95, -1.33, 22.81], [-6.94, 4.11, 24.65], [-4.88, 5.32, 26.64], [-6.86, -0.79, 27.57], [-9.31, -2.68, 7.06], [-0.0, 2.69, 7.65], [-11.63, -4.03, 9.61], [-9.3, -2.69, 11.44], [0.0, 2.69, 12.36], [-9.3, -2.69, 14.34], [0.0, 2.69, 15.27], [0.0, 0.0, 17.12], [-9.3, -2.69, 18.97], [0.0, 2.69, 19.9], [-9.3, -2.69, 21.88], [0.01, 2.68, 22.8], [-0.09, -0.0, 24.5], [-8.91, -2.87, 27.36], [-0.62, 7.29, 27.91], [-0.0, 5.38, 7.06], [-2.33, 6.72, 7.65], [-2.32, 4.03, 9.61], [-11.63, 1.34, 11.44], [-2.33, 6.71, 12.36], [-11.63, 1.34, 14.34], [-2.33, 6.71, 15.27], [-2.33, 4.03, 17.12], [-11.63, 1.34, 18.97], [-2.33, 6.71, 19.9], [-11.63, 1.34, 21.88], [-2.36, 6.71, 22.83], [-2.39, 3.96, 24.57], [-11.6, 0.92, 26.36], [-2.43, 4.83, 27.79], [-11.21, 1.52, 41.04], [-11.06, 3.33, 40.3], [-0.82, 0.81, 39.86], [-0.82, 2.79, 39.22], [-0.35, 6.35, 38.66], [-0.36, 0.31, 37.86], [-1.8, 1.8, 37.52], [-9.55, 3.81, 36.64], [-1.31, 7.36, 36.21], [-1.32, 1.32, 35.37], [-10.52, 2.84, 34.95], [-10.5, -3.19, 34.09], [-2.28, 0.35, 33.68], [-10.02, 2.37, 32.83], [-11.46, 3.9, 32.44], [-11.47, -2.16, 31.49], [-10.99, 1.36, 31.16], [-10.93, 3.35, 30.38], [-0.74, 0.73, 29.91], [-0.92, 2.82, 29.16], [-5.39, -0.5, 41.04], [-5.24, 1.32, 40.3], [-6.63, 2.82, 39.86], [-6.64, 4.8, 39.22], [-6.16, 0.31, 38.66], [-6.18, 2.32, 37.86], [-7.61, 3.82, 37.52], [-3.73, 1.79, 36.64], [-7.13, 1.32, 36.21], [-7.14, 3.33, 35.37], [-4.71, 0.83, 34.95], [-4.71, 2.85, 34.1], [-8.08, 2.36, 33.64], [-4.22, 0.35, 32.84], [-5.64, 1.87, 32.42], [-5.66, 3.83, 31.55], [-5.17, -0.71, 31.15], [-5.12, 1.27, 30.29], [-6.5, 2.75, 29.9], [-6.57, 4.85, 29.08], [-1.52, 3.53, 41.04], [-1.37, 5.35, 40.3], [-2.76, 6.85, 39.86], [-2.76, 0.77, 39.22], [-2.29, 4.33, 38.66], [-2.3, 6.35, 37.86], [-3.73, -0.21, 37.52], [-11.49, 1.79, 36.64], [-3.25, 5.34, 36.21], [-3.26, -0.7, 35.37], [-0.83, 4.85, 34.95], [-0.82, 6.86, 34.1], [-4.21, 6.4, 33.68], [-0.34, 4.39, 32.84], [-1.76, 5.92, 32.39], [-1.77, -0.15, 31.58], [-1.28, 3.45, 31.18], [-1.33, 5.5, 30.29], [-2.36, 6.61, 28.82], [-2.79, 0.67, 29.15], [-7.33, -2.51, 41.04], [-7.18, -0.7, 40.3], [-8.57, 0.81, 39.86], [-8.57, 2.79, 39.22], [-8.1, -1.71, 38.66], [-8.12, 0.31, 37.86], [-9.55, 1.8, 37.52], [-5.67, -0.22, 36.64], [-9.06, -0.7, 36.21], [-9.07, 1.32, 35.37], [-6.65, -1.19, 34.95], [-6.65, 0.82, 34.1], [-10.01, 0.35, 33.64], [-6.17, -1.68, 32.82], [-7.6, -0.14, 32.4], [-7.58, 1.83, 31.53], [-7.13, 5.36, 31.08], [-7.13, -0.68, 30.36], [-8.54, 0.82, 29.88], [-8.46, 2.86, 29.06], [-3.45, 1.52, 41.04], [-3.3, 3.33, 40.3], [-4.69, 4.83, 39.86], [-4.7, -1.24, 39.22], [-4.22, 2.32, 38.66], [-4.24, 4.34, 37.86], [-5.67, 5.83, 37.52], [-1.8, 3.81, 36.64], [-5.19, 3.33, 36.21], [-5.2, 5.35, 35.37], [-2.77, 2.84, 34.95], [-2.76, 4.84, 34.11], [-6.16, 4.39, 33.63], [-2.27, 2.36, 32.84], [-3.71, 3.87, 32.44], [-3.71, 5.87, 31.59], [-3.2, 1.37, 31.13], [-3.19, 3.38, 30.34], [-4.62, 4.8, 30.0], [-4.47, -1.22, 29.19], [-9.27, 3.53, 41.04], [-9.12, -2.71, 40.3], [-10.51, -1.21, 39.86], [-10.51, 0.77, 39.22], [-10.04, 4.33, 38.66], [-10.05, -1.7, 37.86], [-11.49, -0.21, 37.52], [-7.61, -2.23, 36.64], [-11.0, -2.71, 36.21], [-11.01, -0.7, 35.37], [-8.58, 4.85, 34.95], [-8.58, -1.2, 34.06], [-0.31, 2.37, 33.62], [-8.11, 4.39, 32.8], [-9.53, -2.16, 32.38], [-9.53, -0.15, 31.5], [-8.98, 3.39, 31.1], [-9.04, -2.67, 30.13], [-10.49, -1.14, 29.9], [-10.59, 0.89, 29.06]], "largest_force_eV_per_A": 0.054}, "notes_on_the_results": {"warnings": ["The joined cell has rearranged, moving an atom of Mg in CaMg₂Sb₂ by 3.5 Å, and another search could end elsewhere."]}, "run_times": ["structure search with the learned potential PET-MAD and D3 (195 atoms): 303 s on 16 vCPUs (AMD EPYC).", "r²SCAN+rVV10 potentials and edges of a bulk crystal in our DFT code (5 atoms): 6 s on 16 vCPUs (Intel Xeon).", "HSE06 band edges of a bulk crystal in our DFT code (5 atoms): 7 s on 16 vCPUs (AMD EPYC).", "r²SCAN+rVV10 relaxation of a slab in our DFT code, 4 runs (75 to 195 atoms): 44 to 2,348 s each on 16 vCPUs (AMD EPYC, Intel Xeon).", "r²SCAN+rVV10 single point of a slab in our DFT code (195 atoms): 863 s on 60 vCPUs (AMD EPYC).", "r²SCAN+rVV10 single point of a slab in our DFT code, 2 runs (75 to 120 atoms): 54 to 173 s each on 16 vCPUs (AMD EPYC, Intel Xeon)."]}